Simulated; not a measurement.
{"series": "Pairs of Ca on a site of Zr with a defect on a site of Zr in monoclinic ZrO2, at the charge -1", "what_changes": "the partner", "about": "These values are gathered from the members' own records, and the series may have further members that aren't given here. A pair of members is compared in the methods that have both. The methods disagree on it if two put it in opposite orders, each by more than any stated margin, and it's otherwise too close to tell if one is within that margin. Signs are counted likewise. A percentage is null where the mean size is within the margin. Agreement between methods doesn't show that they're right.", "quantities": [{"quantity": "the relaxation volume with the Fermi level tied to the valence band's edge, in Å³", "methods_and_checks": ["Plane-wave PAW DFT, from supercells' stresses, with each method on its own lattice. Against measurements, and as a share of their mean size, HSE06 missed the volumes of 12 dopants in Si, Ge, GaAs and diamond by 20% on average, the pressure shifts of 16 levels in Si, Ge, GaAs and InP by 19%, and the traceless dipoles of 6 defects in Si and diamond by 26%, with every clear sign right. Most of those levels' shifts are largely the band's own. No other host was checked, and so no oxide or nitride."], "members": [{"member": "Nb on a site of Zr", "HSE06": 3.2, "DD-r²SCAN": 4.0, "r²SCAN": 4.0}, {"member": "Ta on a site of Zr", "HSE06": 3.6, "DD-r²SCAN": 4.2, "r²SCAN": 4.0}], "agreement": {"margin": 0.7, "all methods": {"on_each_member's_sign": {"agree": 2, "disagree": 0}, "on_each_pair's_order": {"agree": 0, "disagree": 0, "too_close_to_tell": 1}}, "DD-r²SCAN against HSE06": {"on_each_member's_sign": {"agree": 2, "disagree": 0}, "on_each_pair's_order": {"agree": 0, "disagree": 0, "too_close_to_tell": 1}, "mean_difference": 0.7, "mean_absolute_difference_as_percent_of_the_mean_size": 20.6, "mean_absolute_difference_in_changes_between_members_as_percent_of_their_mean_size": null}, "r²SCAN against HSE06": {"on_each_member's_sign": {"agree": 2, "disagree": 0}, "on_each_pair's_order": {"agree": 0, "disagree": 0, "too_close_to_tell": 1}, "mean_difference": 0.6, "mean_absolute_difference_as_percent_of_the_mean_size": 17.6, "mean_absolute_difference_in_changes_between_members_as_percent_of_their_mean_size": null}}}]}